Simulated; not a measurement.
{"material": "P-3m1 Sc₂C(0001) on I4mm Pb₂ZrTiO₆(100) [perovskite (110)]", "family": "metals on semiconductors and insulators", "design": {"substrate": "Pb2ZrTiO6", "film": "Sc2C", "fit": 1}, "method": "One abrupt interface between two stoichiometric slabs in vacuum, at 0 K, with the film strained to the substrate. Indices are on the axes of each space group's standard setting. Each crystal was relaxed beforehand in r²SCAN+rVV10 in VASP. The learned potential PET-MAD ranked its faces and endings, and with D3 chose the arrangement, and but for magnetic metals and some other magnets set the film's thinning and inner displacements and each slab's far face, which DFT holds as they are. r²SCAN+rVV10 in our DFT code (PAW, 480 eV, dipole correction) relaxed up to 6 Å on each side of the interface, and the same atoms of each slab alone, for up to three pairs of endings. The values are those of the pair with the highest work of separation less the cost of its two cuts, which is the potential's less what the bare slabs gain in DFT. Band edges are those of the unstrained bulk crystals in HSE06, plus any spin–orbit shift, lined up by the atoms' potentials in each slab's middle, and followed to the interface along any field there. The spin–orbit shifts of Pb₂ZrTiO₆ are HSE06's own, on that build. They're how far the whole zone's edges move, against the mean potential, when the coupling is turned on.", "check_against_measurements": {"summary": "The barriers were compared with published measurements on 249 pairs, whatever face was measured and with a pair's two barriers related by its measured gap, and were 0.45 eV off for electrons and 0.53 for holes (root mean square), with the largest misses on wide gaps. Their differences between two substrates under one metal beat predicting none, though for electrons only narrowly without the gaps of over 5 eV, but those between two metals on one substrate didn't: they were 0.44 eV off against 0.38, though 70% of those measured at 0.2 eV or more had the right sign. The works were compared with those of 62 pairs, mostly from liquid drops on ceramics or glass and then raised by 28% (the median by which the solid metals' calculated surface energies exceed their liquids' measured surface tensions), and were 0.76 J/m² too high on average, most of all on nitrides, SiC and diamond, and their differences were worse than predicting none (1.04 against 0.54 J/m²). The dipole is unchecked. Where two metals' barriers were calculated to differ by 0.65 eV or more, the measured difference was typically a third of that, so a ranking of metals is the calculation's, and may not hold in real contacts. The 25 electron barriers that were calculated at 0.6 eV or less, with 1.5 eV or more for holes, were 0.5 eV too low on average. About a fifth of the library was added after this comparison: most of its magnets, ordered alloys and semimetals, every crystal of over 24 atoms, and those with Pr, Nd or a noble gas. Eleven electron barriers with those metals, seven of them Cr's, were then 0.77 eV off, or 0.43 without Cr on BN, which was 2.2 eV too low. Three more were stopped unfinished.", "properties": {"electron barrier": {"bar": "missed, with an error in a change of substrate of 0.63 eV, against a bar of 0.40 and 1.31 for predicting no change", "least_change_taken_as_resolved": "0.65 eV"}, "hole barrier": {"bar": "missed, with an error in a change of substrate of 0.80 eV, against a bar of 0.40 and 1.71 for predicting no change", "least_change_taken_as_resolved": "0.8 eV"}}, "failed": {"a barrier's change between two metals on one substrate": "an error of 0.44 eV, against a bar of 0.40 and 0.38 for predicting no change", "work of separation": "an error in a change of 1.04 J/m², against a bar of 0.45 and 0.54 for predicting no change"}}, "known_limit": "Against measurements of liquid metals on crystals with a gap, this method's works of separation did worse than predicting no change. They are those of ideal, clean faces, and can be many times the measured ones, above all on diamond, SiC and nitrides. Our DFT code often warns that a k-mesh, which is shifted off Γ, lacks the crystal's symmetry. For 107 bulk crystals with that warning, the HSE06 gaps were within 0.1 eV of VASP's. Its effect on the slabs is untested.", "warnings": ["Pb₂ZrTiO₆ is a small ordered cell, which stands for a crystal whose mixed atoms are usually disordered. Its gap and band edges may differ from a random one's by a few tenths of an eV.", "Nothing tests how far the two crystals would react in time, or whether this interface could be grown. Other faces, endings or oxygen contents can give very different values."], "caution": "Some of these results are doubtful; see the notes after them.", "substrate": {"formula": "Pb2ZrTiO6", "space_group": "I4mm", "lattice_lengths_A": [5.683, 5.683, 8.287], "face": "(100)", "cells_in_the_ending": 1, "outer_planes_before_relaxing": "O₂, Pb₂ZrTiO₂ at 1.5 Å, O₄ at 2.9 Å (the cut goes through a plane of O₄, and leaves it partly filled, with O₂)", "on_the_relaxed_bare_face": "each element's outermost atom lies at a depth of 0.0 Å for Pb, 0.6 Å for O, 1.8 Å for Ti and 2.0 Å for Zr", "hse06_gap_eV": 3.11, "r2scan_rvv10_gap_without_spin_orbit_coupling_eV": 2.58, "spin_orbit_coupling_included": true, "bare_ionisation_energy_eV": 6.25, "bare_electron_affinity_eV": 3.14}, "film": {"formula": "Sc2C", "space_group": "P-3m1", "lattice_lengths_A": [3.322, 3.322, 5.645], "face": "(0001)", "cells_in_the_ending": 1, "outer_planes_before_relaxing": "Sc, C at 1.2 Å, Sc at 2.5 Å", "on_the_relaxed_bare_face": "each element's outermost atom lies at a depth of 0.0 Å for Sc and 1.1 Å for C", "note": "The lattice lengths are the unstrained crystal's, and the bare levels the strained film's.", "bare_work_function_eV": null}, "fit": "10 cells of Sc₂C(0001) on 2 of Pb₂ZrTiO₆(100), with [1-100] along [010], in 94.2 Å² and 230 atoms; the film is strained by −0.2% and −1.2% in the plane and +0.4% along its normal", "values": {"electron_barrier_eV": 0.32, "hole_barrier_eV": 2.79, "work_of_separation_J_per_m2": 3.31, "shortest_distance_across_A": 2.07, "interface_dipole_eV": null}, "standard_errors": {}, "definitions": {"electron_barrier_eV": "The substrate's conduction edge less the Fermi level.", "hole_barrier_eV": "The Fermi level less the substrate's valence edge.", "work_of_separation_J_per_m2": "The energy to part the interface into two relaxed slabs, with the film still strained.", "shortest_distance_across_A": "The shortest distance between an atom of the substrate and one of the film.", "interface_dipole_eV": "How far joining raises the film's levels against the substrate's, from where a common vacuum level puts them."}, "search": ["the learned potential PET-MAD, with D3's dispersion, relaxed 32 placings, and has a work of separation of 3.35 J/m² for this one", "Pb₂ZrTiO₆ ends, before relaxing and in one cell of its face, in O₂, Pb₂ZrTiO₂ at 1.5 Å, O₄ at 2.9 Å (the cut goes through a plane of O₄, and leaves it partly filled, with O₂)", "Sc₂C ends, before relaxing and in one cell of its face, in Sc, C at 1.2 Å, Sc at 2.5 Å", "Pb₂ZrTiO₆'s indices are on its ordered cell's axes, and its (100) is the (110) face of its parent perovskite"], "other_endings": [], "bonding": "shortest distance across 2.07 Å (Sc–O, the film's atom first); contacts within 1.17 times their covalent radii and 0.7 Å of both atoms' shortest: Sc–O 18.0 per nm² at 2.07–2.62 Å", "structure": {"cell_A": [[5.683, 0.0, 0.0], [0.0, 16.574, 0.0], [0.0, 0.0, 48.0]], "symbols": "O O Pb Pb Zr Ti O O O O O O Pb Pb Zr Ti O O O O O O Pb Pb Zr Ti O O O O O O Pb Pb Zr Ti O O O O O O Pb Pb Zr Ti O O O O O O Pb Pb Zr Ti O O O O O O Pb Pb Zr Ti O O O O O O Pb Pb Zr Ti O O O O O O Pb Pb Zr Ti O O O O O O Pb Pb Zr Ti O O O O O O Pb Pb Zr Ti O O O O O O Pb Pb Zr Ti O O O O O O Pb Pb Zr Ti O O O O O O Pb Pb Zr Ti O O O O Sc C Sc Sc C Sc Sc C Sc Sc C Sc Sc C Sc Sc C Sc Sc C Sc Sc C Sc Sc C Sc Sc C Sc Sc C Sc Sc C Sc Sc C Sc Sc C Sc Sc C Sc Sc C Sc Sc C Sc Sc C Sc Sc C Sc Sc C Sc Sc C Sc Sc C Sc Sc C Sc Sc C Sc Sc C Sc Sc C Sc Sc C Sc Sc C Sc Sc C Sc Sc C Sc", "substrate_atoms": 140, "positions_from_the_learned_potential_A": [[1.81, 6.65, 6.83], [4.35, 2.4, 6.79], [2.78, 0.2, 7.79], [3.12, 4.22, 7.51], [0.25, 6.49, 7.97], [5.59, 2.33, 8.06], [5.48, 4.53, 7.92], [0.29, 0.46, 8.02], [4.58, 2.46, 9.55], [1.73, 2.71, 8.91], [1.28, 6.54, 9.6], [4.04, 6.8, 9.17], [5.59, 4.3, 10.86], [0.16, 0.11, 10.8], [2.81, 2.4, 10.66], [2.92, 6.5, 10.66], [2.65, 0.43, 10.63], [3.03, 4.66, 10.73], [1.46, 6.78, 12.11], [4.22, 6.78, 12.11], [4.3, 2.64, 12.19], [1.38, 2.64, 12.19], [2.84, 0.07, 13.57], [2.84, 4.21, 13.57], [5.68, 6.49, 13.57], [5.68, 2.36, 13.57], [0.0, 4.54, 13.57], [5.68, 0.53, 13.57], [4.3, 2.64, 14.95], [1.38, 2.64, 14.95], [1.46, 6.78, 15.03], [4.22, 6.78, 15.03], [5.68, 4.21, 16.41], [5.68, 0.07, 16.41], [2.84, 2.35, 16.41], [2.84, 6.51, 16.41], [2.84, 0.39, 16.41], [2.84, 4.67, 16.41], [1.46, 6.78, 17.79], [4.22, 6.78, 17.79], [4.3, 2.64, 17.87], [1.38, 2.64, 17.87], [2.84, 0.07, 19.25], [2.84, 4.21, 19.25], [5.68, 6.49, 19.25], [5.68, 2.36, 19.25], [0.0, 4.54, 19.25], [5.68, 0.53, 19.25], [4.3, 2.64, 20.63], [1.38, 2.64, 20.63], [1.43, 6.77, 20.76], [4.22, 6.81, 20.72], [0.06, 4.31, 21.86], [0.24, 0.29, 21.86], [2.94, 2.43, 22.16], [2.73, 6.46, 22.19], [2.68, 0.44, 22.03], [2.85, 4.66, 21.96], [1.38, 6.47, 23.54], [4.25, 6.72, 23.43], [4.55, 2.81, 23.45], [1.53, 2.82, 23.67], [3.19, 0.58, 25.27], [3.25, 3.79, 25.24], [5.49, 6.11, 24.85], [0.22, 2.29, 24.88], [0.14, 4.23, 25.71], [5.63, 0.48, 24.62], [1.28, 1.91, 26.55], [4.6, 6.8, 26.6], [1.81, 14.93, 6.83], [4.35, 10.69, 6.79], [2.78, 8.49, 7.79], [3.12, 12.51, 7.51], [0.25, 14.78, 7.97], [5.59, 10.62, 8.06], [5.48, 12.82, 7.92], [0.29, 8.75, 8.02], [4.58, 10.74, 9.55], [1.73, 11.0, 8.91], [1.28, 14.83, 9.6], [4.04, 15.09, 9.17], [5.59, 12.59, 10.86], [0.16, 8.4, 10.8], [2.81, 10.69, 10.66], [2.92, 14.78, 10.66], [2.65, 8.72, 10.63], [3.03, 12.95, 10.73], [1.46, 15.07, 12.11], [4.22, 15.07, 12.11], [4.3, 10.92, 12.19], [1.38, 10.92, 12.19], [2.84, 8.36, 13.57], [2.84, 12.5, 13.57], [5.68, 14.78, 13.57], [5.68, 10.65, 13.57], [0.0, 12.82, 13.57], [5.68, 8.82, 13.57], [4.3, 10.92, 14.95], [1.38, 10.92, 14.95], [1.46, 15.07, 15.03], [4.22, 15.07, 15.03], [5.68, 12.5, 16.41], [5.68, 8.36, 16.41], [2.84, 10.63, 16.41], [2.84, 14.79, 16.41], [2.84, 8.68, 16.41], [2.84, 12.96, 16.41], [1.46, 15.07, 17.79], [4.22, 15.07, 17.79], [4.3, 10.92, 17.87], [1.38, 10.92, 17.87], [2.84, 8.36, 19.25], [2.84, 12.5, 19.25], [5.68, 14.78, 19.25], [5.68, 10.65, 19.25], [0.0, 12.82, 19.25], [5.68, 8.82, 19.25], [4.3, 10.92, 20.63], [1.38, 10.92, 20.63], [1.4, 15.06, 20.74], [4.18, 15.09, 20.66], [5.67, 12.58, 21.83], [5.46, 8.3, 22.11], [2.81, 10.63, 22.14], [2.88, 14.83, 22.03], [2.86, 8.71, 22.13], [2.9, 12.98, 22.0], [1.47, 14.78, 23.48], [4.19, 14.88, 23.42], [4.29, 11.02, 23.66], [1.36, 11.32, 23.58], [1.67, 8.5, 25.27], [2.76, 12.95, 24.57], [5.65, 14.99, 24.72], [5.63, 11.1, 24.92], [5.48, 12.97, 25.38], [4.66, 10.38, 26.48], [1.66, 11.67, 26.56], [5.6, 15.18, 26.79], [0.66, 10.22, 41.21], [1.61, 8.56, 40.03], [5.4, 8.56, 38.76], [0.66, 10.26, 35.74], [1.61, 8.6, 34.5], [5.4, 8.6, 33.26], [1.71, 8.61, 30.21], [2.63, 6.95, 29.03], [0.67, 6.97, 27.82], [0.66, 13.54, 41.21], [1.61, 11.88, 40.03], [5.4, 11.88, 38.76], [0.66, 13.57, 35.74], [1.61, 11.91, 34.5], [5.4, 11.92, 33.26], [1.67, 11.92, 30.16], [2.66, 10.23, 29.03], [0.71, 10.27, 27.75], [3.5, 11.88, 41.21], [4.45, 10.22, 40.03], [2.55, 10.22, 38.76], [3.5, 11.92, 35.74], [4.45, 10.26, 34.5], [2.55, 10.26, 33.26], [4.53, 10.24, 30.22], [5.47, 8.58, 29.05], [3.73, 8.56, 27.6], [0.66, 0.28, 41.21], [1.61, 15.19, 40.03], [5.4, 15.19, 38.76], [0.66, 0.31, 35.74], [1.61, 15.23, 34.5], [5.4, 15.23, 33.26], [1.65, 15.16, 30.2], [2.6, 13.56, 28.82], [0.74, 13.35, 27.54], [3.5, 15.19, 41.21], [4.45, 13.53, 40.03], [2.55, 13.53, 38.76], [3.5, 15.23, 35.74], [4.45, 13.57, 34.5], [2.55, 13.57, 33.26], [4.44, 13.46, 30.18], [5.46, 11.91, 28.98], [3.49, 11.71, 27.65], [0.66, 3.59, 41.21], [1.61, 1.93, 40.03], [5.4, 1.93, 38.76], [0.66, 3.63, 35.74], [1.61, 1.97, 34.5], [5.4, 1.97, 33.26], [1.51, 1.98, 30.26], [2.48, 0.31, 29.06], [0.61, 0.34, 27.79], [3.5, 1.93, 41.21], [4.45, 0.27, 40.03], [2.55, 0.27, 38.76], [3.5, 1.97, 35.74], [4.45, 0.31, 34.5], [2.55, 0.31, 33.26], [4.36, 0.42, 30.33], [5.31, 15.29, 29.48], [3.71, 15.29, 27.89], [0.66, 6.91, 41.21], [1.61, 5.25, 40.03], [5.4, 5.25, 38.76], [0.66, 6.94, 35.74], [1.61, 5.29, 34.5], [5.4, 5.29, 33.26], [1.62, 5.3, 30.22], [2.49, 3.66, 29.01], [0.6, 3.56, 27.73], [3.5, 5.25, 41.21], [4.45, 3.59, 40.03], [2.55, 3.59, 38.76], [3.5, 5.29, 35.74], [4.45, 3.63, 34.5], [2.55, 3.63, 33.26], [4.41, 3.65, 30.22], [5.29, 1.99, 29.03], [3.32, 1.99, 27.85], [3.5, 8.56, 41.21], [4.45, 6.9, 40.03], [2.55, 6.9, 38.76], [3.5, 8.6, 35.74], [4.45, 6.94, 34.5], [2.55, 6.94, 33.26], [4.49, 6.97, 30.27], [5.4, 5.28, 29.07], [3.58, 5.43, 27.8]], "relaxed_positions_A": [[1.81, 6.65, 6.83], [4.35, 2.4, 6.79], [2.78, 0.2, 7.79], [3.12, 4.22, 7.51], [0.25, 6.49, 7.97], [5.59, 2.33, 8.06], [5.48, 4.53, 7.92], [0.29, 0.46, 8.02], [4.58, 2.46, 9.55], [1.73, 2.71, 8.91], [1.28, 6.54, 9.6], [4.04, 6.8, 9.17], [5.59, 4.3, 10.86], [0.16, 0.11, 10.8], [2.81, 2.4, 10.66], [2.92, 6.5, 10.66], [2.65, 0.43, 10.63], [3.03, 4.66, 10.73], [1.46, 6.78, 12.11], [4.22, 6.78, 12.11], [4.3, 2.64, 12.19], [1.38, 2.64, 12.19], [2.84, 0.07, 13.57], [2.84, 4.21, 13.57], [5.68, 6.49, 13.57], [5.68, 2.36, 13.57], [0.0, 4.54, 13.57], [5.68, 0.53, 13.57], [4.3, 2.64, 14.95], [1.38, 2.64, 14.95], [1.46, 6.78, 15.03], [4.22, 6.78, 15.03], [5.68, 4.21, 16.41], [5.68, 0.07, 16.41], [2.84, 2.35, 16.41], [2.84, 6.51, 16.41], [2.84, 0.39, 16.41], [2.84, 4.67, 16.41], [1.46, 6.78, 17.79], [4.22, 6.78, 17.79], [4.3, 2.64, 17.87], [1.38, 2.64, 17.87], [2.84, 0.07, 19.25], [2.84, 4.21, 19.25], [5.68, 6.49, 19.25], [5.68, 2.36, 19.25], [0.0, 4.54, 19.25], [5.68, 0.53, 19.25], [4.3, 2.64, 20.63], [1.38, 2.64, 20.63], [1.52, 6.76, 20.65], [4.26, 6.78, 20.73], [0.03, 4.39, 21.87], [0.22, 0.24, 21.86], [2.92, 2.43, 22.14], [2.72, 6.46, 22.15], [2.67, 0.47, 21.94], [2.91, 4.65, 21.89], [1.27, 6.31, 23.34], [4.18, 6.72, 23.45], [4.52, 2.86, 23.53], [1.54, 2.95, 23.68], [2.99, 0.48, 25.15], [3.28, 3.88, 25.24], [5.5, 6.23, 24.83], [0.25, 2.36, 24.86], [0.14, 4.37, 25.72], [5.68, 0.55, 24.66], [1.31, 2.02, 26.54], [4.63, 6.95, 26.61], [1.81, 14.93, 6.83], [4.35, 10.69, 6.79], [2.78, 8.49, 7.79], [3.12, 12.51, 7.51], [0.25, 14.78, 7.97], [5.59, 10.62, 8.06], [5.48, 12.82, 7.92], [0.29, 8.75, 8.02], [4.58, 10.74, 9.55], [1.73, 11.0, 8.91], [1.28, 14.83, 9.6], [4.04, 15.09, 9.17], [5.59, 12.59, 10.86], [0.16, 8.4, 10.8], [2.81, 10.69, 10.66], [2.92, 14.78, 10.66], [2.65, 8.72, 10.63], [3.03, 12.95, 10.73], [1.46, 15.07, 12.11], [4.22, 15.07, 12.11], [4.3, 10.92, 12.19], [1.38, 10.92, 12.19], [2.84, 8.36, 13.57], [2.84, 12.5, 13.57], [5.68, 14.78, 13.57], [5.68, 10.65, 13.57], [0.0, 12.82, 13.57], [5.68, 8.82, 13.57], [4.3, 10.92, 14.95], [1.38, 10.92, 14.95], [1.46, 15.07, 15.03], [4.22, 15.07, 15.03], [5.68, 12.5, 16.41], [5.68, 8.36, 16.41], [2.84, 10.63, 16.41], [2.84, 14.79, 16.41], [2.84, 8.68, 16.41], [2.84, 12.96, 16.41], [1.46, 15.07, 17.79], [4.22, 15.07, 17.79], [4.3, 10.92, 17.87], [1.38, 10.92, 17.87], [2.84, 8.36, 19.25], [2.84, 12.5, 19.25], [5.68, 14.78, 19.25], [5.68, 10.65, 19.25], [0.0, 12.82, 19.25], [5.68, 8.82, 19.25], [4.3, 10.92, 20.63], [1.38, 10.92, 20.63], [1.47, 15.07, 20.66], [4.24, 15.12, 20.69], [5.65, 12.57, 21.86], [5.46, 8.34, 22.18], [2.79, 10.63, 22.17], [2.88, 14.82, 22.03], [2.83, 8.7, 22.11], [2.94, 13.0, 21.97], [1.39, 14.81, 23.35], [4.12, 15.03, 23.48], [4.34, 10.93, 23.6], [1.36, 11.32, 23.6], [1.56, 8.62, 25.39], [2.71, 13.03, 24.71], [5.65, 15.03, 24.73], [5.58, 11.14, 24.92], [5.45, 13.02, 25.31], [4.65, 10.52, 26.53], [1.67, 11.89, 26.69], [5.5, 15.28, 26.76], [0.66, 10.32, 41.26], [1.61, 8.66, 40.09], [5.39, 8.66, 38.82], [0.66, 10.36, 35.8], [1.61, 8.7, 34.56], [5.39, 8.7, 33.32], [1.69, 8.73, 30.25], [2.61, 7.05, 29.05], [0.65, 7.1, 27.88], [0.66, 13.64, 41.26], [1.61, 11.98, 40.09], [5.39, 11.98, 38.82], [0.66, 13.67, 35.8], [1.61, 12.02, 34.56], [5.39, 12.02, 33.32], [1.67, 12.02, 30.28], [2.65, 10.36, 29.09], [0.71, 10.44, 27.8], [3.5, 11.98, 41.26], [4.45, 10.32, 40.09], [2.55, 10.32, 38.82], [3.5, 12.02, 35.8], [4.45, 10.36, 34.56], [2.55, 10.36, 33.32], [4.51, 10.36, 30.3], [5.45, 8.7, 29.1], [3.69, 8.71, 27.63], [0.66, 0.38, 41.26], [1.61, 15.29, 40.09], [5.39, 15.29, 38.82], [0.66, 0.41, 35.8], [1.61, 15.33, 34.56], [5.39, 15.33, 33.32], [1.63, 15.3, 30.27], [2.61, 13.7, 28.96], [0.74, 13.55, 27.68], [3.5, 15.29, 41.26], [4.45, 13.63, 40.09], [2.55, 13.63, 38.82], [3.5, 15.33, 35.8], [4.45, 13.67, 34.56], [2.55, 13.67, 33.32], [4.48, 13.64, 30.27], [5.46, 12.03, 29.09], [3.48, 11.86, 27.76], [0.66, 3.69, 41.26], [1.61, 2.03, 40.09], [5.39, 2.03, 38.82], [0.66, 3.73, 35.8], [1.61, 2.07, 34.56], [5.39, 2.07, 33.32], [1.53, 2.08, 30.28], [2.5, 0.42, 29.07], [0.62, 0.4, 27.78], [3.5, 2.03, 41.26], [4.45, 0.37, 40.09], [2.55, 0.37, 38.82], [3.5, 2.07, 35.8], [4.45, 0.41, 34.56], [2.55, 0.41, 33.32], [4.41, 0.47, 30.34], [5.36, 15.39, 29.37], [3.65, 15.36, 27.91], [0.66, 7.01, 41.26], [1.61, 5.35, 40.09], [5.39, 5.35, 38.82], [0.66, 7.04, 35.8], [1.61, 5.39, 34.56], [5.39, 5.39, 33.32], [1.62, 5.39, 30.24], [2.5, 3.76, 28.95], [0.6, 3.65, 27.73], [3.5, 5.35, 41.26], [4.45, 3.69, 40.09], [2.55, 3.69, 38.82], [3.5, 5.39, 35.8], [4.45, 3.73, 34.56], [2.55, 3.73, 33.32], [4.41, 3.75, 30.22], [5.3, 2.08, 29.03], [3.31, 2.05, 27.82], [3.5, 8.66, 41.26], [4.45, 7.0, 40.09], [2.55, 7.0, 38.82], [3.5, 8.7, 35.8], [4.45, 7.04, 34.56], [2.55, 7.04, 33.32], [4.47, 7.09, 30.32], [5.4, 5.4, 29.07], [3.59, 5.57, 27.82]], "largest_force_eV_per_A": 0.075}, "notes_on_the_results": {"warnings": ["Pb₂ZrTiO₆'s bare levels, and so the dipole, are those of its partly filled plane, and may be far from a real surface's. So may the line-up, where the crystals hardly bond.", "The joined cell has rearranged, moving an atom of O in Pb₂ZrTiO₆ by 2.6 Å and an atom of Sc in Sc₂C by 2.1 Å, and another search could end elsewhere.", "The crystals have begun to react or mix, and the values include that. These atoms have lost at least half of their shortest bonds to their own crystal, and are bonded to the other: 1 Pb of Pb₂ZrTiO₆ (from O to Sc) and 1 O of Pb₂ZrTiO₆ (from Ti to Sc).", "Alone, the slab of Pb₂ZrTiO₆ has rearranged, moving an atom of O by 2.6 Å, much as in the joined cell. Its bare levels are that slab's, and the work is measured against it.", "Alone, the slab of Sc₂C has rearranged, moving an atom of Sc by 1.9 Å, much as in the joined cell. Its bare levels are that slab's, and the work is measured against it.", "The comparison with measurements had no search of the whole zone, and took every spin–orbit shift from r²SCAN, so it doesn't test how the edges of Pb₂ZrTiO₆ are found here."], "why_null": "Values of bare_work_function_eV and interface_dipole_eV that aren't known to be sound are left out."}, "run_times": ["structure search with the learned potential PET-MAD and D3 (230 atoms): 579 s on 16 vCPUs (Intel Xeon).", "r²SCAN+rVV10 potentials and edges of a bulk crystal in our DFT code (10 atoms): 7 s on 16 vCPUs (AMD EPYC).", "HSE06 band edges of a bulk crystal in our DFT code (10 atoms): 39 s on 16 vCPUs (Intel Xeon).", "r²SCAN+rVV10 relaxation of a slab in our DFT code, 2 runs (140 to 230 atoms): 176 to 2,757 s each on 16 vCPUs (AMD EPYC).", "r²SCAN+rVV10 single point of a slab in our DFT code (230 atoms): 463 s on 60 vCPUs (Intel Xeon).", "r²SCAN+rVV10 single point of a slab in our DFT code (140 atoms): 125 s on 16 vCPUs (AMD EPYC).", "r²SCAN+rVV10 relaxation of a slab in our DFT code (90 atoms): 715 s on 16 vCPUs (Intel Xeon).", "r²SCAN+rVV10 single point of a slab in our DFT code (90 atoms): 183 s on 16 vCPUs (AMD EPYC).", "HSE06 band edges of Pb₂ZrTiO₆, at listed points and over the zone, in our DFT code (10 atoms): 21 s on 16 vCPUs (AMD EPYC).", "HSE06 band edges of Pb₂ZrTiO₆ over the zone, without and with spin–orbit coupling, each started from r²SCAN, in our DFT code (10 atoms): 351 s on 16 vCPUs (Intel Xeon)."]}